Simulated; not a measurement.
{"formula": "BaRhZn4", "space_group": "Pmma", "property": "plasma frequency and Fermi velocity", "method": {"name": "r²SCAN", "program": "The DFT code and BoltzTraP2 26.3.1", "known_error": "In our tests on 28 metals, its plasma frequencies missed the measured ones by 13% in the median and were mostly too high, most of all in the magnets Fe and FeSn, at 1.7 and 2.6 times the measured."}, "notes": ["BoltzTraP2 interpolated the bands from 1020 irreducible k-points. The sums over the Fermi surface are at 300 K, without spin–orbit coupling. The plasma frequency is Drude's, unscreened. All electrons are taken to have one mean free path λ, which isn't calculated. Correlations that make electrons heavier are left out."], "caution": "The crystal's structure or ground state is in some doubt; see the notes after the results.", "values": {"plasma_frequency_eV": 3.79, "rms_fermi_velocity_1e5_m_per_s": 4.71, "resistivity_times_mean_free_path_1e-16_ohm_m2": 17.8, "lowest_plasma_frequency_eV": 2.95, "highest_plasma_frequency_eV": 4.38, "resistivity_times_mean_free_path_along_best_axis_1e-16_ohm_m2": 14.3, "resistivity_times_mean_free_path_along_worst_axis_1e-16_ohm_m2": 26.2}, "structure": {"cell": {"a": 7.958, "b": 4.043, "c": 7.662}, "sites": [["Ba", "2e", 0.25, 0, 0.4112], ["Rh", "2e", 0.25, 0, 0.8113], ["Zn", "2a", 0, 0, 0], ["Zn", "2f", 0.25, 0.5, 0.0478], ["Zn", "4j", 0.0564, 0.5, 0.7665]], "relaxed_in": "r²SCAN", "starting_structure": "a guess, made by putting other elements into a known structure and scaling its cell"}, "ground_state": {"method": "r²SCAN", "program": "dft", "energy_above_hull_meV_per_atom": 66, "magnetic_order": "none"}, "notes_on_the_results": {"notes": ["The plasma frequency is 4.38 eV along b, 3.91 along a and 2.95 along c, with a root mean square of 3.79. On their own k-mesh, these sums have 0.51 states per eV and atom at the Fermi level.", "The resistivity times λ is 14.3 × 10⁻¹⁶ Ω m² along b, 16.6 along a and 26.2 along c, with a harmonic mean of 17.8.", "The remaining notes are on the crystal's structure and ground state.", "The crystal's relaxation moved far from the starting structure."]}, "run_times": {"this_property": ["r²SCAN single point with band energies, 7 runs (12 atoms, 192 k-points): from 12 s (bands at 63 k-points) to 38 s (bands at 1,020 k-points) on 16 vCPUs (AMD EPYC), summing to 2.4 min.", "BoltzTraP2, band interpolation and Boltzmann transport, 4 runs (12 atoms): from 5 s (6 bands, 63 irreducible k-points) to 9 s (7 bands, 1,020 irreducible k-points) on 4 vCPUs (Intel Xeon), summing to 24 s.", "Together these used 40 vCPU-minutes."]}}